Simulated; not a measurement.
{"material": "Pm-3m ErMg(100) on Fm-3m MgO(100)", "family": "metals on semiconductors and insulators", "design": {"substrate": "MgO", "film": "ErMg", "fit": 1}, "method": "One abrupt interface between two stoichiometric slabs in vacuum, at 0 K, with the film strained to the substrate. Indices are on the axes of each space group's standard setting. Each crystal was relaxed beforehand in r²SCAN+rVV10 in VASP. The learned potential PET-MAD ranked its faces and endings, and with D3 chose the arrangement, and but for magnetic metals and some other magnets set the film's thinning and inner displacements and each slab's far face, which DFT holds as they are. r²SCAN+rVV10 in our DFT code (PAW, 480 eV, dipole correction) relaxed up to 6 Å on each side of the interface, and the same atoms of each slab alone, for up to three pairs of endings. The values are those of the pair with the highest work of separation less the cost of its two cuts, which is the potential's less what the bare slabs gain in DFT. Band edges are those of the unstrained bulk crystals in HSE06, plus any spin–orbit shift from r²SCAN in VASP, lined up by the atoms' potentials in each slab's middle, and followed to the interface along any field there.", "check_against_measurements": {"summary": "The barriers were compared with published measurements on 249 pairs, whatever face was measured and with a pair's two barriers related by its measured gap, and were 0.45 eV off for electrons and 0.53 for holes (root mean square), with the largest misses on wide gaps. Their differences between two substrates under one metal beat predicting none, though for electrons only narrowly without the gaps of over 5 eV, but those between two metals on one substrate didn't: they were 0.44 eV off against 0.38, though 70% of those measured at 0.2 eV or more had the right sign. The works were compared with those of 62 pairs, mostly from liquid drops on ceramics or glass and then raised by 28% (the median by which the solid metals' calculated surface energies exceed their liquids' measured surface tensions), and were 0.76 J/m² too high on average, most of all on nitrides, SiC and diamond, and their differences were worse than predicting none (1.04 against 0.54 J/m²). The dipole is unchecked. Where two metals' barriers were calculated to differ by 0.65 eV or more, the measured difference was typically a third of that, so a ranking of metals is the calculation's, and may not hold in real contacts. The 25 electron barriers that were calculated at 0.6 eV or less, with 1.5 eV or more for holes, were 0.5 eV too low on average. About a fifth of the library was added after this comparison: most of its magnets, ordered alloys and semimetals, every crystal of over 24 atoms, and those with Pr, Nd or a noble gas. Eleven electron barriers with those metals, seven of them Cr's, were then 0.77 eV off, or 0.43 without Cr on BN, which was 2.2 eV too low. Three more were stopped unfinished.", "properties": {"electron barrier": {"bar": "missed, with an error in a change of substrate of 0.63 eV, against a bar of 0.40 and 1.31 for predicting no change", "least_change_taken_as_resolved": "0.65 eV"}, "hole barrier": {"bar": "missed, with an error in a change of substrate of 0.80 eV, against a bar of 0.40 and 1.71 for predicting no change", "least_change_taken_as_resolved": "0.8 eV"}}, "failed": {"a barrier's change between two metals on one substrate": "an error of 0.44 eV, against a bar of 0.40 and 0.38 for predicting no change", "work of separation": "an error in a change of 1.04 J/m², against a bar of 0.45 and 0.54 for predicting no change"}}, "known_limit": "Against measurements of liquid metals on crystals with a gap, this method's works of separation did worse than predicting no change. They are those of ideal, clean faces, and can be many times the measured ones, above all on diamond, SiC and nitrides. Where our DFT code holds a lanthanide's 4f shell in the core, it uses pslibrary's PAW files with an added f projector. That projector was set by agreement with VASP, so a repeat in VASP isn't wholly independent. Our DFT code often warns that a k-mesh, which is shifted off Γ, lacks the crystal's symmetry. For 107 bulk crystals with that warning, the HSE06 gaps were within 0.1 eV of VASP's. Its effect on the slabs is untested.", "warnings": ["The 4f electrons of Er are held in the core, as for a trivalent atom, by pslibrary's PAW files with an added f projector that was set by agreement with VASP.", "Nothing tests how far the two crystals would react in time, or whether this interface could be grown. Other faces, endings or oxygen contents can give very different values."], "caution": "Some of these results are doubtful; see the notes after them.", "substrate": {"formula": "MgO", "space_group": "Fm-3m", "lattice_lengths_A": [4.185, 4.185, 4.185], "face": "(100)", "cells_in_the_ending": 1, "outer_planes_before_relaxing": "MgO, MgO at 2.1 Å", "on_the_relaxed_bare_face": "each element's outermost atom lies at a depth of 0.0 Å for O and 0.0 Å for Mg", "hse06_gap_eV": 6.69, "r2scan_rvv10_gap_without_spin_orbit_coupling_eV": 5.78, "spin_orbit_coupling_included": false, "bare_ionisation_energy_eV": 6.3, "bare_electron_affinity_eV": -0.39}, "film": {"formula": "ErMg", "space_group": "Pm-3m", "lattice_lengths_A": [3.749, 3.749, 3.749], "face": "(100)", "cells_in_the_ending": 1, "outer_planes_before_relaxing": "Er, Mg at 1.9 Å", "on_the_relaxed_bare_face": "each element's outermost atom lies at a depth of 0.0 Å for Er and 1.8 Å for Mg", "note": "The lattice lengths are the unstrained crystal's, and the bare levels the strained film's.", "bare_work_function_eV": 3.09}, "fit": "5 cells of ErMg(100) on 8 of MgO(100), with [02-1] along [001], in 70.0 Å² and 184 atoms; the film is strained by −0.1% and −0.1% in the plane and +0.2% along its normal", "values": {"electron_barrier_eV": 1.59, "hole_barrier_eV": 5.11, "work_of_separation_J_per_m2": 0.75, "shortest_distance_across_A": 2.43, "interface_dipole_eV": 1.89}, "standard_errors": {}, "definitions": {"electron_barrier_eV": "The substrate's conduction edge less the Fermi level.", "hole_barrier_eV": "The Fermi level less the substrate's valence edge.", "work_of_separation_J_per_m2": "The energy to part the interface into two relaxed slabs, with the film still strained.", "shortest_distance_across_A": "The shortest distance between an atom of the substrate and one of the film.", "interface_dipole_eV": "How far joining raises the film's levels against the substrate's, from where a common vacuum level puts them."}, "search": ["the learned potential PET-MAD, with D3's dispersion, relaxed 32 placings of 2 pairs of endings, and has a work of separation of 0.58 J/m² for this one", "MgO ends, before relaxing and in one cell of its face, in MgO, MgO at 2.1 Å", "ErMg ends, before relaxing and in one cell of its face, in Er, Mg at 1.9 Å", "the potential has no spin, and was given Y in place of Er"], "other_endings": ["in the same DFT with ErMg ending in Mg, Er at 1.9 Å, which ranks 0.28 J/m² behind: electron barrier 2.29 eV, hole barrier 4.40 eV, dipole +1.68 eV and work of separation 0.51 J/m², with a bare work function of 3.57 eV for ErMg and Mg–O nearest across (its joined cell's furthest atom, of Mg, moved 1.31 Å; less sure, for a rearranged joined cell)"], "bonding": "shortest distance across 2.43 Å (Er–O, the film's atom first); contacts within 1.17 times their covalent radii and 0.7 Å of both atoms' shortest: Er–O 5.7 per nm² at 2.43–2.44 Å, Er–Mg 7.1 per nm² at 3.05–3.10 Å", "structure": {"cell_A": [[5.918, 5.918, 0.0], [-5.918, 5.918, 0.0], [0.0, 0.0, 46.08]], "symbols": "Mg O Mg O Mg O Mg O Mg O Mg O Mg O Mg O Mg O Mg O Mg O Mg O Mg O Mg O Mg O Mg O Mg O Mg O Mg O Mg O Mg O Mg O Mg O Mg O Mg O Mg O Mg O Mg O Mg O Mg O Mg O Mg O Mg O Mg O Mg O Mg O Mg O Mg O Mg O Mg O Mg O Mg O Mg O Mg O Mg O Mg O Mg O Mg O Mg O Mg O Mg O Mg O Mg O Mg O Mg O Mg O Mg O Mg O Mg O Mg O Mg O Mg O Mg O Mg O Mg O Mg O Mg O Mg O Mg O Mg O Mg O Mg O Mg Er Mg Er Mg Er Mg Er Mg Er Mg Er Mg Er Mg Er Mg Er Mg Er Mg Er Mg Er Mg Er Mg Er Mg Er Mg Er Mg Er Mg Er Mg Er Mg Er", "substrate_atoms": 144, "positions_from_the_learned_potential_A": [[2.96, 8.88, 6.6], [-1.48, 4.44, 6.59], [-1.48, 4.44, 8.69], [2.96, 8.88, 8.71], [-0.0, 5.92, 10.78], [-1.48, 4.44, 10.8], [-1.48, 4.44, 12.88], [-2.96, 5.92, 12.88], [-2.96, 2.96, 14.98], [-1.48, 4.44, 14.98], [-1.48, 4.44, 17.07], [-0.0, 2.96, 17.07], [-2.96, 2.96, 19.13], [-1.47, 4.45, 19.15], [-1.47, 4.46, 21.21], [-2.96, 2.96, 21.13], [-2.95, 2.96, 23.09], [-1.53, 4.43, 23.27], [-2.96, 5.92, 6.6], [-1.48, 7.4, 6.59], [-1.48, 7.4, 8.69], [-2.96, 5.92, 8.71], [-0.0, 8.88, 10.78], [-1.48, 7.4, 10.8], [-1.48, 7.4, 12.88], [2.96, 2.96, 12.88], [-2.96, 5.92, 14.98], [-1.48, 7.4, 14.98], [-1.48, 7.4, 17.07], [-0.0, 5.92, 17.07], [-2.97, 5.93, 19.16], [-1.49, 7.4, 19.17], [-1.51, 7.4, 21.3], [-2.98, 5.95, 21.27], [-3.03, 5.82, 23.44], [-1.5, 7.3, 23.56], [5.92, 5.92, 6.6], [1.48, 1.48, 6.59], [1.48, 1.48, 8.69], [5.92, 5.92, 8.71], [2.96, 2.96, 10.78], [1.48, 1.48, 10.8], [1.48, 1.48, 12.88], [0.0, 2.96, 12.88], [0.0, 0.0, 14.98], [1.48, 1.48, 14.98], [1.48, 1.48, 17.07], [-2.96, 5.92, 17.07], [-5.92, 5.92, 19.16], [1.48, 1.49, 19.17], [1.48, 1.51, 21.3], [0.0, 11.83, 21.26], [-5.91, 5.92, 23.34], [1.39, 1.5, 23.54], [-0.0, 2.96, 6.6], [1.48, 4.44, 6.59], [1.48, 4.44, 8.69], [-0.0, 2.96, 8.71], [2.96, 5.92, 10.78], [1.48, 4.44, 10.8], [1.48, 4.44, 12.88], [0.0, 5.92, 12.88], [-0.0, 2.96, 14.98], [1.48, 4.44, 14.98], [1.48, 4.44, 17.07], [2.96, 2.96, 17.07], [0.01, 2.96, 19.16], [1.49, 4.44, 19.17], [1.51, 4.43, 21.3], [0.03, 2.98, 21.27], [-0.1, 3.03, 23.46], [1.5, 4.54, 23.56], [-0.0, 5.92, 6.6], [1.48, 7.4, 6.59], [1.48, 7.4, 8.69], [-0.0, 5.92, 8.71], [2.96, 8.88, 10.78], [1.48, 7.4, 10.8], [1.48, 7.4, 12.88], [0.0, 8.88, 12.88], [-0.0, 5.92, 14.98], [1.48, 7.4, 14.98], [1.48, 7.4, 17.07], [2.96, 5.92, 17.07], [0.0, 5.92, 19.16], [1.48, 7.39, 19.15], [1.48, 7.38, 21.21], [0.0, 5.92, 21.26], [0.0, 5.92, 23.34], [1.54, 7.41, 23.27], [-0.0, 8.88, 6.6], [1.48, 10.36, 6.59], [1.48, 10.36, 8.69], [-0.0, 8.88, 8.71], [-2.96, 5.92, 10.78], [1.48, 10.36, 10.8], [-4.44, 4.44, 12.88], [-5.92, 5.92, 12.88], [-0.0, 8.88, 14.98], [-4.44, 4.44, 14.98], [-4.44, 4.44, 17.07], [-2.96, 2.96, 17.07], [-0.01, 8.87, 19.16], [1.47, 10.36, 19.15], [1.46, 10.36, 21.21], [-0.03, 8.85, 21.27], [0.1, 8.8, 23.45], [1.5, 10.3, 23.27], [2.96, 2.96, 6.6], [4.44, 4.44, 6.59], [4.44, 4.44, 8.69], [2.96, 2.96, 8.71], [5.92, 5.92, 10.78], [4.44, 4.44, 10.8], [4.44, 4.44, 12.88], [2.96, 5.92, 12.88], [2.96, 2.96, 14.98], [4.44, 4.44, 14.98], [4.44, 4.44, 17.07], [-0.0, 8.88, 17.07], [-2.96, 8.88, 19.17], [-1.48, 10.35, 19.17], [-1.48, 10.33, 21.3], [-2.96, 8.88, 21.36], [-2.96, 8.87, 23.68], [-1.37, 10.33, 23.55], [2.96, 5.92, 6.6], [4.44, 7.4, 6.59], [4.44, 7.4, 8.69], [2.96, 5.92, 8.71], [-0.0, 2.96, 10.78], [4.44, 7.4, 10.8], [-1.48, 1.48, 12.88], [2.96, 8.88, 12.88], [2.96, 5.92, 14.98], [-1.48, 1.48, 14.98], [4.44, 7.4, 17.07], [5.92, 5.92, 17.07], [2.97, 5.9, 19.16], [-1.47, 1.48, 19.15], [-1.45, 1.47, 21.21], [2.98, 5.89, 21.27], [3.04, 6.02, 23.46], [-1.49, 1.54, 23.27], [-0.6, 4.12, 39.49], [-1.79, 6.48, 37.51], [-0.6, 4.12, 35.56], [-1.79, 6.49, 33.66], [-0.6, 4.12, 31.78], [-1.75, 6.49, 29.83], [-0.68, 4.01, 27.87], [-1.57, 6.76, 26.02], [-2.97, 8.85, 39.49], [1.77, 5.3, 37.51], [-2.97, 8.85, 35.56], [1.77, 5.3, 33.66], [-2.97, 8.85, 31.78], [1.73, 5.3, 29.83], [-2.96, 8.86, 28.0], [1.56, 5.02, 26.01], [4.13, 6.48, 39.49], [2.95, 8.85, 37.51], [4.13, 6.48, 35.56], [2.95, 8.85, 33.66], [4.13, 6.49, 31.78], [2.95, 8.85, 29.89], [4.02, 6.56, 27.87], [2.94, 8.84, 26.06], [-4.15, 5.3, 39.49], [0.58, 1.75, 37.51], [-4.15, 5.3, 35.56], [0.58, 1.75, 33.66], [-4.15, 5.3, 31.78], [0.59, 1.72, 29.83], [-4.03, 5.22, 27.87], [0.86, 1.55, 26.04], [0.58, 7.67, 39.49], [-0.6, 10.04, 37.51], [0.58, 7.67, 35.56], [-0.6, 10.04, 33.66], [0.58, 7.67, 31.78], [-0.61, 10.07, 29.83], [0.66, 7.78, 27.87], [-0.87, 10.25, 26.03]], "relaxed_positions_A": [[2.96, 8.88, 6.6], [-1.48, 4.44, 6.59], [-1.48, 4.44, 8.69], [2.96, 8.88, 8.71], [-0.0, 5.92, 10.78], [-1.48, 4.44, 10.8], [-1.48, 4.44, 12.88], [-2.96, 5.92, 12.88], [-2.96, 2.96, 14.98], [-1.48, 4.44, 14.98], [-1.48, 4.44, 17.07], [0.0, 2.96, 17.07], [-2.96, 2.96, 19.14], [-1.48, 4.45, 19.16], [-1.48, 4.46, 21.23], [-2.96, 2.96, 21.15], [-2.96, 2.96, 23.13], [-1.53, 4.44, 23.25], [-2.96, 5.92, 6.6], [-1.48, 7.4, 6.59], [-1.48, 7.4, 8.69], [-2.96, 5.92, 8.71], [-0.0, 8.88, 10.78], [-1.48, 7.4, 10.8], [-1.48, 7.4, 12.88], [2.96, 2.96, 12.88], [-2.96, 5.92, 14.98], [-1.48, 7.4, 14.98], [-1.48, 7.4, 17.07], [0.0, 5.92, 17.07], [-2.97, 5.93, 19.17], [-1.49, 7.4, 19.19], [-1.51, 7.39, 21.32], [-2.99, 5.96, 21.29], [-3.04, 5.8, 23.43], [-1.52, 7.29, 23.63], [5.92, 5.92, 6.6], [1.48, 1.48, 6.59], [1.48, 1.48, 8.69], [5.92, 5.92, 8.71], [2.96, 2.96, 10.78], [1.48, 1.48, 10.8], [1.48, 1.48, 12.88], [0.0, 2.96, 12.88], [0.0, 0.0, 14.98], [1.48, 1.48, 14.98], [1.48, 1.48, 17.07], [-2.96, 5.92, 17.07], [-5.92, 5.92, 19.17], [1.48, 1.49, 19.19], [1.48, 1.51, 21.32], [-0.0, 11.84, 21.28], [-5.92, 5.91, 23.37], [1.37, 1.52, 23.63], [-0.0, 2.96, 6.6], [1.48, 4.44, 6.59], [1.48, 4.44, 8.69], [-0.0, 2.96, 8.71], [2.96, 5.92, 10.78], [1.48, 4.44, 10.8], [1.48, 4.44, 12.88], [0.0, 5.92, 12.88], [0.0, 2.96, 14.98], [1.48, 4.44, 14.98], [1.48, 4.44, 17.07], [2.96, 2.96, 17.07], [0.01, 2.97, 19.17], [1.49, 4.44, 19.19], [1.51, 4.44, 21.32], [0.04, 2.98, 21.29], [-0.12, 3.04, 23.43], [1.52, 4.54, 23.63], [-0.0, 5.92, 6.6], [1.48, 7.4, 6.59], [1.48, 7.4, 8.69], [-0.0, 5.92, 8.71], [2.96, 8.88, 10.78], [1.48, 7.4, 10.8], [1.48, 7.4, 12.88], [0.0, 8.88, 12.88], [0.0, 5.92, 14.98], [1.48, 7.4, 14.98], [1.48, 7.4, 17.07], [2.96, 5.92, 17.07], [0.0, 5.92, 19.17], [1.48, 7.39, 19.16], [1.48, 7.38, 21.23], [0.0, 5.92, 21.28], [-0.0, 5.92, 23.37], [1.53, 7.4, 23.26], [-0.0, 8.88, 6.6], [1.48, 10.36, 6.59], [1.48, 10.36, 8.69], [-0.0, 8.88, 8.71], [-2.96, 5.92, 10.78], [1.48, 10.36, 10.8], [-4.44, 4.44, 12.88], [-5.92, 5.92, 12.88], [0.0, 8.88, 14.98], [-4.44, 4.44, 14.98], [-4.44, 4.44, 17.07], [-2.96, 2.96, 17.07], [-0.01, 8.87, 19.17], [1.47, 10.36, 19.16], [1.46, 10.36, 21.23], [-0.04, 8.85, 21.29], [0.11, 8.8, 23.43], [1.48, 10.3, 23.25], [2.96, 2.96, 6.6], [4.44, 4.44, 6.59], [4.44, 4.44, 8.69], [2.96, 2.96, 8.71], [5.92, 5.92, 10.78], [4.44, 4.44, 10.8], [4.44, 4.44, 12.88], [2.96, 5.92, 12.88], [2.96, 2.96, 14.98], [4.44, 4.44, 14.98], [4.44, 4.44, 17.07], [0.0, 8.88, 17.07], [-2.96, 8.88, 19.18], [-1.48, 10.35, 19.19], [-1.48, 10.33, 21.32], [-2.96, 8.88, 21.41], [-2.96, 8.87, 23.67], [-1.38, 10.31, 23.63], [2.96, 5.92, 6.6], [4.44, 7.4, 6.59], [4.44, 7.4, 8.69], [2.96, 5.92, 8.71], [-0.0, 2.96, 10.78], [4.44, 7.4, 10.8], [-1.48, 1.48, 12.88], [2.96, 8.88, 12.88], [2.96, 5.92, 14.98], [-1.48, 1.48, 14.98], [4.44, 7.4, 17.07], [5.92, 5.92, 17.07], [2.97, 5.9, 19.17], [-1.47, 1.47, 19.16], [-1.46, 1.48, 21.23], [2.98, 5.88, 21.29], [3.04, 6.03, 23.44], [-1.48, 1.53, 23.26], [-0.6, 4.12, 39.21], [-1.79, 6.49, 37.22], [-0.6, 4.12, 35.28], [-1.79, 6.49, 33.37], [-0.61, 4.12, 31.49], [-1.77, 6.49, 29.66], [-0.65, 4.07, 27.81], [-1.64, 6.77, 26.0], [-2.97, 8.85, 39.21], [1.76, 5.3, 37.22], [-2.97, 8.86, 35.28], [1.76, 5.3, 33.37], [-2.97, 8.86, 31.49], [1.74, 5.3, 29.66], [-2.97, 8.86, 27.93], [1.63, 5.04, 26.01], [4.13, 6.49, 39.21], [2.94, 8.85, 37.22], [4.13, 6.49, 35.28], [2.94, 8.86, 33.37], [4.13, 6.49, 31.49], [2.95, 8.86, 29.69], [4.08, 6.52, 27.83], [2.94, 8.82, 26.17], [-4.16, 5.3, 39.21], [0.58, 1.75, 37.22], [-4.16, 5.3, 35.28], [0.58, 1.75, 33.37], [-4.16, 5.3, 31.49], [0.58, 1.73, 29.66], [-4.1, 5.27, 27.81], [0.85, 1.63, 26.01], [0.58, 7.67, 39.21], [-0.61, 10.04, 37.22], [0.58, 7.67, 35.28], [-0.61, 10.04, 33.37], [0.58, 7.67, 31.49], [-0.6, 10.06, 29.66], [0.61, 7.73, 27.83], [-0.87, 10.19, 26.01]], "largest_force_eV_per_A": 0.019}, "notes_on_the_results": {"warnings": ["The slab of MgO carries a field, by which its levels are put 0.32 eV lower at the interface than in its middle. The values are less sure for that."]}, "run_times": ["structure search with the learned potential PET-MAD and D3 (184 atoms): 164 s on 16 vCPUs (Intel Xeon).", "r²SCAN+rVV10 potentials and edges of a bulk crystal in our DFT code (2 atoms): 6 s on 16 vCPUs (Intel Xeon).", "HSE06 band edges of a bulk crystal in our DFT code (2 atoms): 4 s on 16 vCPUs (AMD EPYC).", "r²SCAN+rVV10 relaxation of a slab in our DFT code, 2 runs (184 atoms): 1,639 to 2,854 s each on 16 vCPUs (AMD EPYC).", "r²SCAN+rVV10 single point of a slab in our DFT code (184 atoms): 3,056 s on 16 vCPUs (AMD EPYC).", "r²SCAN+rVV10 relaxation of a slab in our DFT code, 4 runs (40 to 184 atoms): 35 to 243 s each on 16 vCPUs (AMD EPYC).", "r²SCAN+rVV10 single point of a slab in our DFT code, 4 runs (40 to 184 atoms): 16 to 491 s each on 16 vCPUs (AMD EPYC, Intel Xeon)."]}